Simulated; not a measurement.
{"series": "Adsorption of light diatomic gases on Si(111), with one Cl on each top Si atom", "what_changes": "the molecule", "about": "These values are gathered from the members' own records, and the series may have further members that aren't given here. A pair of members is compared in the methods that have both. The methods disagree on it if two put it in opposite orders, each by more than any stated margin, and it's otherwise too close to tell if one is within that margin. Signs are counted likewise. A percentage is null where the mean size is within the margin. Agreement between methods doesn't show that they're right.", "quantities": [{"quantity": "adsorption energy, in eV", "methods_and_checks": ["Plane-wave PAW DFT, with one adsorbate in a periodic slab's cell. A learned potential proposed the poses, r²SCAN+rVV10 relaxed the best, and the other functionals took its lowest structure, which they relaxed again on metals and left as it was elsewhere, so another form may be lower in them. Each value is for the lowest structure found in which the adsorbate stays whole, counted from the clean slab and the free adsorbate, and is negative for binding. A member that reacted in every start, or in effect in its lowest structure, is missing. Reactions weren't searched for and no barrier was calculated, so a member with no remark on a lower product may be only metastable too. Members can also differ in their cell, as each one's coverage shows, and unlike surfaces in their slab's thickness and in how fully they're ended."], "members": [{"member": "H2", "note": "0.9 per nm²; no bond to the surface; its class is unchecked against measurements", "r²SCAN+rVV10": -0.03, "rev-vdW-DF2": -0.04, "RPBE-D3": -0.05, "HSE06-D3": -0.05, "ωB97M-V": -0.05}, {"member": "N2", "note": "0.9 per nm²; no bond to the surface; its class is unchecked against measurements", "r²SCAN+rVV10": -0.08, "rev-vdW-DF2": -0.08, "RPBE-D3": -0.09, "HSE06-D3": -0.1, "ωB97M-V": -0.09}, {"member": "CO", "note": "0.9 per nm²; no bond to the surface; its class is unchecked against measurements", "r²SCAN+rVV10": -0.09, "rev-vdW-DF2": -0.08, "RPBE-D3": -0.1, "HSE06-D3": -0.1, "ωB97M-V": -0.09}, {"member": "NO", "note": "0.9 per nm²; no bond to the surface; the search also met a lower product of a reaction, at -0.23 eV in r²SCAN+rVV10; its class is unchecked against measurements; its own record has a doubt", "r²SCAN+rVV10": -0.11, "rev-vdW-DF2": -0.1, "RPBE-D3": -0.1, "HSE06-D3": -0.09}], "agreement": {"margin": 0.05, "all methods": {"on_each_member's_sign": {"agree": 3, "disagree": 0, "too_close_to_tell": 1}, "on_each_pair's_order": {"agree": 0, "disagree": 0, "too_close_to_tell": 6}}, "rev-vdW-DF2 against r²SCAN+rVV10": {"on_each_member's_sign": {"agree": 3, "disagree": 0, "too_close_to_tell": 1}, "on_each_pair's_order": {"agree": 1, "disagree": 0, "too_close_to_tell": 5}, "mean_difference": 0.0025, "mean_absolute_difference_as_percent_of_the_mean_size": 9.7, "mean_absolute_difference_in_changes_between_members_as_percent_of_their_mean_size": null}, "RPBE-D3 against r²SCAN+rVV10": {"on_each_member's_sign": {"agree": 3, "disagree": 0, "too_close_to_tell": 1}, "on_each_pair's_order": {"agree": 0, "disagree": 0, "too_close_to_tell": 6}, "mean_difference": -0.0075, "mean_absolute_difference_as_percent_of_the_mean_size": 16.1, "mean_absolute_difference_in_changes_between_members_as_percent_of_their_mean_size": null}, "HSE06-D3 against r²SCAN+rVV10": {"on_each_member's_sign": {"agree": 3, "disagree": 0, "too_close_to_tell": 1}, "on_each_pair's_order": {"agree": 0, "disagree": 0, "too_close_to_tell": 6}, "mean_difference": -0.0075, "mean_absolute_difference_as_percent_of_the_mean_size": 22.6, "mean_absolute_difference_in_changes_between_members_as_percent_of_their_mean_size": null}, "ωB97M-V against r²SCAN+rVV10": {"on_each_member's_sign": {"agree": 2, "disagree": 0, "too_close_to_tell": 1}, "on_each_pair's_order": {"agree": 0, "disagree": 0, "too_close_to_tell": 3}, "mean_difference": -0.01, "mean_absolute_difference_as_percent_of_the_mean_size": 15.0, "mean_absolute_difference_in_changes_between_members_as_percent_of_their_mean_size": null}}}]}